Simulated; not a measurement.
{"material": "Pnma GeS(100) on Ibam SiSe₂(100)", "family": "junctions of semiconductors and insulators", "design": {"substrate": "SiSe2", "film": "GeS", "fit": 1}, "method": "One abrupt interface between two stoichiometric slabs in vacuum, at 0 K, with the film strained to the substrate. Indices are on the axes of each space group's standard setting. Each crystal was relaxed beforehand in r²SCAN+rVV10 in VASP. The learned potential PET-MAD ranked its faces and endings, and with D3 chose the arrangement, and but for magnetic metals and some other magnets set the film's thinning and inner displacements and each slab's far face, which DFT holds as they are. r²SCAN+rVV10 in our DFT code (PAW, 480 eV, dipole correction) relaxed up to 6 Å on each side of the interface, and the same atoms of each slab alone, for up to three pairs of endings. The values are those of the pair with the highest work of separation less the cost of its two cuts, which is the potential's less what the bare slabs gain in DFT. Band edges are those of the unstrained bulk crystals in HSE06, plus any spin–orbit shift from r²SCAN in VASP, lined up by the atoms' potentials in each slab's middle, and followed to the interface along any field there.", "check_against_measurements": {"summary": "The valence offsets were compared with published measurements on 103 pairs, whatever face was measured, and the conduction offsets on 40, many of them derived from measured gaps. They were 0.91 and 0.93 eV off (root mean square). Half of the valence offsets were within 0.38 eV, but 19 missed by over 1 eV, and the worst by 3.9 eV. Sorted afterwards, those with a face that is said to be made neutral by a partly filled plane, or with a warning of a field, did no better than predicting no change, and those with a gap of over 6 eV were about 1.2 eV off. The work and the dipole are unchecked. About a fifth of the library was added after this comparison: most of its magnets, ordered alloys and semimetals, every crystal of over 24 atoms, and those with Pr, Nd or a noble gas.", "properties": {"valence offset": {"bar": "missed, with a mean error in a change of 0.92 eV, against a bar of 0.35 and 1.76 for predicting no change", "least_change_taken_as_resolved": "0.95 eV"}, "conduction offset": {"bar": "missed, with a mean error in a change of 0.70 eV, against a bar of 0.35 and 1.42 for predicting no change", "least_change_taken_as_resolved": "0.95 eV"}}}, "known_limit": "Our DFT code often warns that a k-mesh, which is shifted off Γ, lacks the crystal's symmetry. For 107 bulk crystals with that warning, the HSE06 gaps were within 0.1 eV of VASP's. Its effect on the slabs is untested.", "warnings": ["Nothing tests how far the two crystals would react in time, or whether this interface could be grown. Other faces, endings or oxygen contents can give very different values."], "substrate": {"formula": "SiSe2", "space_group": "Ibam", "lattice_lengths_A": [6.008, 9.642, 5.851], "face": "(100)", "cells_in_the_ending": 1, "outer_planes_before_relaxing": "Se₂, Si₂ at 1.3 Å, Se₂ at 2.6 Å", "on_the_relaxed_bare_face": "each element's outermost atom lies at a depth of 0.0 Å for Se and 1.3 Å for Si", "hse06_gap_eV": 2.66, "r2scan_rvv10_gap_without_spin_orbit_coupling_eV": 2.04, "spin_orbit_coupling_included": true, "bare_ionisation_energy_eV": 6.21, "bare_electron_affinity_eV": 3.55}, "film": {"formula": "GeS", "space_group": "Pnma", "lattice_lengths_A": [10.519, 3.602, 4.409], "face": "(100)", "cells_in_the_ending": 1, "outer_planes_before_relaxing": "GeS, GeS at 2.5 Å", "on_the_relaxed_bare_face": "each element's outermost atom lies at a depth of 0.0 Å for Ge and 0.3 Å for S", "note": "The lattice lengths are the unstrained crystal's, and the bare levels the strained film's.", "hse06_gap_eV": 1.69, "r2scan_rvv10_gap_without_spin_orbit_coupling_eV": 1.3, "spin_orbit_coupling_included": true, "bare_ionisation_energy_eV": 5.18, "bare_electron_affinity_eV": 3.49}, "fit": "7 cells of GeS(100) on 2 of SiSe₂(100), with [012] along [010], in 112.8 Å² and 212 atoms; the film is strained by +1.2% and +0.3% in the plane and −0.2% along its normal", "values": {"valence_offset_eV": 1.14, "conduction_offset_eV": 0.17, "work_of_separation_J_per_m2": 0.17, "shortest_distance_across_A": 3.36, "interface_dipole_eV": 0.11, "alignment": "staggered (type II), with the lower conduction edge in SiSe₂ and the higher valence edge in GeS"}, "standard_errors": {}, "definitions": {"valence_offset_eV": "The film's valence edge less the substrate's.", "conduction_offset_eV": "The film's conduction edge less the substrate's.", "work_of_separation_J_per_m2": "The energy to part the interface into two relaxed slabs, with the film still strained.", "shortest_distance_across_A": "The shortest distance between an atom of the substrate and one of the film.", "interface_dipole_eV": "How far joining raises the film's levels against the substrate's, from where a common vacuum level puts them."}, "search": ["the learned potential PET-MAD, with D3's dispersion, relaxed 32 placings, and has a work of separation of 0.17 J/m² for this one", "SiSe₂ ends, before relaxing and in one cell of its face, in Se₂, Si₂ at 1.3 Å, Se₂ at 2.6 Å", "GeS ends, before relaxing and in one cell of its face, in GeS, GeS at 2.5 Å"], "other_endings": [], "bonding": "shortest distance across 3.36 Å (Ge–Se, the film's atom first); contacts within 1.17 times their covalent radii and 0.7 Å of both atoms' shortest: none", "structure": {"cell_A": [[0.0, 9.642, 0.0], [-11.702, 0.0, 0.0], [0.0, 0.0, 57.6]], "symbols": "Se Se Si Si Se Se Se Se Si Si Se Se Se Se Si Si Se Se Se Se Si Si Se Se Se Se Si Si Se Se Se Se Si Si Se Se Se Se Si Si Se Se Se Se Si Si Se Se Se Se Si Si Se Se Se Se Si Si Se Se Se Se Si Si Se Se Se Se Si Si Se Se Ge S S Ge Ge S S Ge Ge S S Ge Ge S S Ge Ge S S Ge Ge S S Ge Ge S S Ge Ge S S Ge Ge S S Ge Ge S S Ge Ge S S Ge Ge S S Ge Ge S S Ge Ge S S Ge Ge S S Ge Ge S S Ge Ge S S Ge Ge S S Ge Ge S S Ge Ge S S Ge Ge S S Ge Ge S S Ge Ge S S Ge Ge S S Ge Ge S S Ge Ge S S Ge Ge S S Ge Ge S S Ge Ge S S Ge Ge S S Ge Ge S S Ge Ge S S Ge Ge S S Ge Ge S S Ge Ge S S Ge", "substrate_atoms": 72, "positions_from_the_learned_potential_A": [[-11.69, 3.61, 6.52], [-2.92, 6.03, 6.53], [-1.45, 4.81, 7.79], [-4.38, 4.81, 7.79], [-11.69, 6.03, 9.05], [-2.91, 3.58, 9.03], [-2.93, 8.45, 9.58], [-0.0, 1.19, 9.59], [-4.39, 0.0, 10.87], [-1.46, 9.64, 10.87], [-2.93, 1.2, 12.15], [-5.85, 8.45, 12.15], [-5.85, 3.62, 12.58], [-2.93, 6.02, 12.58], [-1.46, 4.82, 13.87], [-4.39, 4.82, 13.87], [-5.85, 6.02, 15.15], [-2.93, 3.62, 15.15], [-2.93, 8.45, 15.59], [-5.85, 1.2, 15.59], [-4.39, 0.0, 16.87], [-1.46, 0.0, 16.87], [-2.93, 1.2, 18.15], [-5.85, 8.45, 18.15], [-5.85, 3.62, 18.59], [-2.93, 6.02, 18.59], [-1.46, 4.82, 19.86], [-4.39, 4.82, 19.87], [-5.85, 6.01, 21.15], [-2.92, 3.64, 21.16], [-2.91, 8.41, 21.66], [-5.8, 1.26, 21.68], [-4.38, 9.63, 22.92], [-1.45, 9.63, 22.92], [-2.92, 1.15, 24.23], [-5.87, 8.43, 24.17], [-5.84, 3.61, 6.52], [-8.77, 6.03, 6.53], [-7.3, 4.81, 7.79], [-10.23, 4.81, 7.79], [-5.84, 6.03, 9.05], [-8.76, 3.58, 9.03], [-8.78, 8.45, 9.58], [-5.85, 1.19, 9.59], [-10.24, 0.0, 10.87], [-7.31, 9.64, 10.87], [-8.78, 1.2, 12.15], [0.0, 8.45, 12.15], [0.0, 3.62, 12.58], [-8.78, 6.02, 12.58], [-7.31, 4.82, 13.87], [-10.24, 4.82, 13.87], [0.0, 6.02, 15.15], [-8.78, 3.62, 15.15], [-8.78, 8.45, 15.59], [0.0, 1.2, 15.59], [-10.24, 0.0, 16.87], [-7.31, 0.0, 16.87], [-8.78, 1.2, 18.15], [0.0, 8.45, 18.15], [0.0, 3.62, 18.59], [-8.78, 6.02, 18.59], [-7.31, 4.82, 19.86], [-10.24, 4.82, 19.86], [-11.7, 6.01, 21.15], [-8.78, 3.64, 21.16], [-8.76, 8.47, 21.62], [-0.02, 1.28, 21.7], [-10.22, 0.04, 22.88], [-7.3, 0.03, 22.88], [-8.76, 1.26, 24.14], [-11.65, 8.39, 24.11], [-11.29, 4.62, 51.08], [-9.0, 5.41, 50.78], [-11.51, 4.04, 48.75], [-10.44, 1.88, 48.45], [-10.85, 5.72, 45.74], [-9.78, 3.55, 45.44], [-0.59, 2.18, 43.39], [-10.02, 2.97, 43.09], [-11.25, 4.76, 40.5], [-8.98, 5.54, 40.2], [-11.49, 4.17, 38.14], [-10.42, 2.0, 37.84], [-10.85, 5.72, 35.24], [-9.78, 3.55, 34.94], [-0.59, 2.18, 32.88], [-10.02, 2.97, 32.59], [-11.27, 4.66, 29.89], [-8.99, 5.44, 29.57], [-11.51, 4.07, 27.56], [-10.47, 1.88, 27.26], [-2.93, 5.99, 51.08], [-0.64, 6.79, 50.78], [-3.15, 5.42, 48.75], [-2.08, 3.25, 48.45], [-2.5, 7.09, 45.74], [-1.43, 4.93, 45.44], [-3.94, 3.56, 43.39], [-1.66, 4.34, 43.09], [-2.89, 6.13, 40.5], [-0.62, 6.92, 40.2], [-3.13, 5.54, 38.14], [-2.06, 3.38, 37.84], [-2.5, 7.09, 35.24], [-1.43, 4.93, 34.94], [-3.94, 3.56, 32.88], [-1.66, 4.34, 32.59], [-2.92, 6.04, 29.89], [-0.64, 6.83, 29.63], [-3.14, 5.45, 27.55], [-2.08, 3.28, 27.26], [-1.26, 0.48, 51.08], [-10.67, 1.28, 50.78], [-1.48, 9.55, 48.75], [-0.41, 7.38, 48.45], [-0.82, 1.58, 45.74], [-11.46, 9.06, 45.44], [-2.27, 7.69, 43.39], [-11.69, 8.48, 43.09], [-1.22, 0.62, 40.5], [-10.65, 1.41, 40.2], [-1.46, 0.04, 38.14], [-0.39, 7.51, 37.84], [-0.82, 1.58, 35.24], [-11.46, 9.06, 34.94], [-2.27, 7.69, 32.88], [-11.69, 8.48, 32.59], [-1.25, 0.52, 29.89], [-10.67, 1.31, 29.6], [-1.46, 9.58, 27.57], [-0.41, 7.4, 27.28], [-6.27, 7.37, 51.08], [-3.99, 8.16, 50.78], [-6.49, 6.8, 48.75], [-5.42, 4.63, 48.45], [-5.84, 8.47, 45.74], [-4.77, 6.31, 45.44], [-7.28, 4.93, 43.39], [-5.0, 5.72, 43.09], [-6.24, 7.51, 40.5], [-3.96, 8.3, 40.2], [-6.47, 6.92, 38.14], [-5.4, 4.76, 37.84], [-5.84, 8.47, 35.24], [-4.77, 6.31, 34.94], [-7.28, 4.93, 32.88], [-5.0, 5.72, 32.59], [-6.25, 7.41, 29.89], [-3.98, 8.21, 29.58], [-6.49, 6.82, 27.57], [-5.42, 4.66, 27.23], [-4.6, 1.86, 51.08], [-2.32, 2.66, 50.78], [-4.82, 1.29, 48.75], [-3.75, 8.76, 48.45], [-4.17, 2.96, 45.74], [-3.1, 0.8, 45.44], [-5.61, 9.07, 43.39], [-3.33, 0.21, 43.09], [-4.56, 2.0, 40.5], [-2.29, 2.79, 40.2], [-4.8, 1.41, 38.14], [-3.73, 8.89, 37.84], [-4.17, 2.96, 35.24], [-3.1, 0.8, 34.94], [-5.61, 9.07, 32.88], [-3.33, 0.21, 32.59], [-4.59, 1.89, 29.85], [-2.31, 2.7, 29.59], [-4.83, 1.3, 27.52], [-3.74, 8.79, 27.22], [-9.61, 8.75, 51.08], [-7.33, 9.54, 50.78], [-9.83, 8.18, 48.75], [-8.77, 6.01, 48.45], [-9.18, 0.21, 45.74], [-8.11, 7.68, 45.44], [-10.62, 6.31, 43.39], [-8.35, 7.1, 43.09], [-9.58, 8.89, 40.5], [-7.3, 0.03, 40.2], [-9.81, 8.3, 38.14], [-8.75, 6.13, 37.84], [-9.18, 0.21, 35.24], [-8.11, 7.68, 34.94], [-10.62, 6.31, 32.88], [-8.35, 7.1, 32.59], [-9.6, 8.78, 29.89], [-7.32, 9.58, 29.62], [-9.82, 8.2, 27.55], [-8.76, 6.03, 27.24], [-7.94, 3.24, 51.08], [-5.66, 4.03, 50.78], [-8.16, 2.67, 48.75], [-7.09, 0.5, 48.45], [-7.51, 4.34, 45.74], [-6.44, 2.18, 45.44], [-8.95, 0.8, 43.39], [-6.67, 1.59, 43.09], [-7.91, 3.38, 40.5], [-5.63, 4.17, 40.2], [-8.14, 2.79, 38.14], [-7.08, 0.62, 37.84], [-7.51, 4.34, 35.24], [-6.44, 2.18, 34.94], [-8.95, 0.8, 32.88], [-6.67, 1.59, 32.59], [-7.94, 3.26, 29.85], [-5.66, 4.06, 29.55], [-8.18, 2.67, 27.53], [-7.12, 0.47, 27.26]], "relaxed_positions_A": [[-11.69, 3.61, 6.52], [-2.92, 6.03, 6.53], [-1.45, 4.81, 7.79], [-4.38, 4.81, 7.79], [-11.69, 6.03, 9.05], [-2.91, 3.58, 9.03], [-2.93, 8.45, 9.58], [-0.0, 1.19, 9.59], [-4.39, 0.0, 10.87], [-1.46, 9.64, 10.87], [-2.93, 1.2, 12.15], [-5.85, 8.45, 12.15], [-5.85, 3.62, 12.58], [-2.93, 6.02, 12.58], [-1.46, 4.82, 13.87], [-4.39, 4.82, 13.87], [-5.85, 6.02, 15.15], [-2.93, 3.62, 15.15], [-2.93, 8.45, 15.59], [-5.85, 1.2, 15.59], [-4.39, 0.0, 16.87], [-1.46, 0.0, 16.87], [-2.93, 1.2, 18.15], [-5.85, 8.45, 18.15], [-5.85, 3.62, 18.59], [-2.93, 6.02, 18.59], [-1.46, 4.82, 19.87], [-4.39, 4.82, 19.87], [-5.85, 6.01, 21.16], [-2.92, 3.64, 21.16], [-2.91, 8.41, 21.67], [-5.8, 1.25, 21.67], [-4.37, 9.63, 22.93], [-1.45, 9.64, 22.93], [-2.91, 1.17, 24.23], [-5.86, 8.43, 24.17], [-5.84, 3.61, 6.52], [-8.77, 6.03, 6.53], [-7.3, 4.81, 7.79], [-10.23, 4.81, 7.79], [-5.84, 6.03, 9.05], [-8.76, 3.58, 9.03], [-8.78, 8.45, 9.58], [-5.85, 1.19, 9.59], [-10.24, 0.0, 10.87], [-7.31, 9.64, 10.87], [-8.78, 1.2, 12.15], [0.0, 8.45, 12.15], [0.0, 3.62, 12.58], [-8.78, 6.02, 12.58], [-7.31, 4.82, 13.87], [-10.24, 4.82, 13.87], [0.0, 6.02, 15.15], [-8.78, 3.62, 15.15], [-8.78, 8.45, 15.59], [0.0, 1.2, 15.59], [-10.24, 0.0, 16.87], [-7.31, 0.0, 16.87], [-8.78, 1.2, 18.15], [0.0, 8.45, 18.15], [0.0, 3.62, 18.59], [-8.78, 6.02, 18.59], [-7.31, 4.82, 19.87], [-10.24, 4.82, 19.87], [-11.7, 6.01, 21.16], [-8.78, 3.64, 21.16], [-8.76, 8.47, 21.62], [-0.02, 1.27, 21.68], [-10.22, 0.04, 22.88], [-7.29, 0.03, 22.89], [-8.76, 1.26, 24.14], [-11.65, 8.41, 24.13], [-11.31, 4.56, 51.02], [-9.02, 5.35, 50.72], [-11.53, 3.98, 48.69], [-10.46, 1.81, 48.39], [-10.87, 5.66, 45.68], [-9.81, 3.49, 45.38], [-0.62, 2.12, 43.33], [-10.04, 2.9, 43.03], [-11.27, 4.7, 40.43], [-9.0, 5.48, 40.14], [-11.51, 4.11, 38.08], [-10.44, 1.94, 37.78], [-10.87, 5.66, 35.18], [-9.81, 3.49, 34.88], [-0.62, 2.12, 32.82], [-10.04, 2.9, 32.53], [-11.27, 4.66, 29.88], [-9.0, 5.44, 29.57], [-11.51, 4.07, 27.54], [-10.46, 1.89, 27.26], [-2.95, 5.93, 51.02], [-0.67, 6.73, 50.72], [-3.17, 5.36, 48.69], [-2.1, 3.19, 48.39], [-2.52, 7.03, 45.68], [-1.45, 4.87, 45.38], [-3.96, 3.5, 43.33], [-1.68, 4.28, 43.03], [-2.91, 6.07, 40.43], [-0.64, 6.86, 40.14], [-3.15, 5.48, 38.08], [-2.08, 3.32, 37.78], [-2.52, 7.03, 35.18], [-1.45, 4.87, 34.88], [-3.96, 3.5, 32.82], [-1.68, 4.28, 32.53], [-2.92, 6.04, 29.88], [-0.64, 6.83, 29.63], [-3.15, 5.44, 27.53], [-2.08, 3.28, 27.26], [-1.28, 0.42, 51.02], [-10.7, 1.22, 50.72], [-1.5, 9.49, 48.69], [-0.43, 7.32, 48.39], [-0.84, 1.52, 45.68], [-11.48, 9.0, 45.38], [-2.29, 7.63, 43.33], [-11.71, 8.41, 43.03], [-1.24, 0.56, 40.43], [-10.67, 1.35, 40.14], [-1.48, -0.03, 38.08], [-0.41, 7.45, 37.78], [-0.84, 1.52, 35.18], [-11.48, 9.0, 34.88], [-2.29, 7.63, 32.82], [-11.71, 8.41, 32.53], [-1.25, 0.53, 29.89], [-10.67, 1.31, 29.59], [-1.47, 9.58, 27.56], [-0.42, 7.4, 27.3], [-6.29, 7.31, 51.02], [-4.01, 8.1, 50.72], [-6.51, 6.74, 48.69], [-5.44, 4.57, 48.39], [-5.86, 8.41, 45.68], [-4.79, 6.25, 45.38], [-7.3, 4.87, 43.33], [-5.02, 5.66, 43.03], [-6.26, 7.45, 40.43], [-3.98, 8.24, 40.14], [-6.49, 6.86, 38.08], [-5.42, 4.69, 37.78], [-5.86, 8.41, 35.18], [-4.79, 6.25, 34.88], [-7.3, 4.87, 32.82], [-5.02, 5.66, 32.53], [-6.25, 7.41, 29.89], [-3.98, 8.21, 29.57], [-6.49, 6.82, 27.54], [-5.42, 4.66, 27.23], [-4.62, 1.8, 51.02], [-2.34, 2.59, 50.72], [-4.84, 1.23, 48.69], [-3.77, 8.7, 48.39], [-4.19, 2.9, 45.68], [-3.12, 0.74, 45.38], [-5.63, 9.0, 43.33], [-3.35, 0.15, 43.03], [-4.58, 1.94, 40.43], [-2.31, 2.73, 40.14], [-4.82, 1.35, 38.08], [-3.75, 8.83, 37.78], [-4.19, 2.9, 35.18], [-3.12, 0.74, 34.88], [-5.63, 9.0, 32.82], [-3.35, 0.15, 32.53], [-4.59, 1.89, 29.85], [-2.32, 2.69, 29.59], [-4.83, 1.29, 27.5], [-3.74, 8.79, 27.23], [-9.64, 8.69, 51.02], [-7.35, 9.48, 50.72], [-9.86, 8.12, 48.69], [-8.79, 5.95, 48.39], [-9.2, 0.15, 45.68], [-8.13, 7.62, 45.38], [-10.65, 6.25, 43.33], [-8.37, 7.04, 43.03], [-9.6, 8.83, 40.43], [-7.32, -0.03, 40.14], [-9.84, 8.24, 38.08], [-8.77, 6.07, 37.78], [-9.2, 0.15, 35.18], [-8.13, 7.62, 34.88], [-10.65, 6.25, 32.82], [-8.37, 7.04, 32.53], [-9.6, 8.78, 29.88], [-7.32, 9.58, 29.61], [-9.83, 8.2, 27.53], [-8.77, 6.04, 27.24], [-7.96, 3.18, 51.02], [-5.68, 3.97, 50.72], [-8.18, 2.61, 48.69], [-7.12, 0.44, 48.39], [-7.53, 4.28, 45.68], [-6.46, 2.11, 45.38], [-8.97, 0.74, 43.33], [-6.7, 1.53, 43.03], [-7.93, 3.32, 40.43], [-5.65, 4.11, 40.14], [-8.16, 2.73, 38.08], [-7.1, 0.56, 37.78], [-7.53, 4.28, 35.18], [-6.46, 2.11, 34.88], [-8.97, 0.74, 32.82], [-6.7, 1.53, 32.53], [-7.94, 3.27, 29.86], [-5.66, 4.06, 29.55], [-8.18, 2.66, 27.53], [-7.12, 0.48, 27.27]], "largest_force_eV_per_A": 0.022}, "run_times": ["structure search with the learned potential PET-MAD and D3 (212 atoms): 451 s on 16 vCPUs (AMD EPYC).", "r²SCAN+rVV10 potentials and edges of a bulk crystal in our DFT code, 2 runs (6 to 8 atoms): 6 s each on 16 vCPUs (AMD EPYC, Intel Xeon).", "HSE06 band edges of a bulk crystal in our DFT code, 2 runs (6 to 8 atoms): 6 to 11 s each on 16 vCPUs (AMD EPYC).", "r²SCAN+rVV10 relaxation of a slab in our DFT code, 3 runs (72 to 212 atoms): 58 to 491 s each on 16 vCPUs (AMD EPYC).", "r²SCAN+rVV10 single point of a slab in our DFT code, 3 runs (72 to 212 atoms): 36 to 248 s each on 16 vCPUs (AMD EPYC)."]}